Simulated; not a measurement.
{"material": "amorphous Al₅₅Si₄₅ oxynitride with 33% N", "family": "silicate, aluminate and oxynitride glasses", "design": {"Al": 55, "Mg": 0, "Sr": 0, "La": 0, "Y": 0, "Sc": 0, "Ta": 0, "Ti": 0, "nitrogen": 33}, "nominal_atomic_percent": {"Al": 22.17, "Si": 18.14, "O": 39.99, "N": 19.7}, "method": "One small cell of this glass, which a learned potential quenched from the melt. r²SCAN in the DFT code relaxed the atoms without spin, in a cell whose volume the potential had set, and HSE06 was run on the result. A gap lies between a cell's highest filled and lowest empty levels at Γ, so tail and defect states count. The formation energy is from the elements' crystals and O₂ and N₂ molecules, with no correction. The quench is many orders of magnitude faster than any real melt's, and the glass has no hydrogen or pores, so a deposited film may be denser or lighter. This composition may crystallise, unmix or lose nitrogen when it is really melted.", "check_against_measurements": "None of these values has been checked against measurements.", "atoms_in_the_cell": {"Al": 18, "N": 16, "O": 33, "Si": 15}, "shows_crystalline_order": false, "formation_energy_ev_per_atom": -2.341, "r2scan_gap_ev": 3.547, "hse06_gap_ev": 4.445, "relaxation": {"converged": true, "steps": 6, "energy_change_ev": -0.085, "largest_force_left_ev_per_angstrom": 0.019}, "structure_from_the_learned_potential": {"cubic_cell_side_angstrom": 9.94, "positions_angstrom": {"Al": [[2.694, 5.057, 6.541], [0.125, 5.077, 1.604], [5.801, 4.98, 5.583], [0.604, 6.654, 5.004], [4.09, 2.482, 5.807], [9.012, 4.331, 5.725], [9.453, 1.703, 3.491], [9.732, 7.737, 7.659], [2.717, 8.347, 6.452], [9.441, 1.74, 7.328], [0.184, 2.252, 0.284], [6.524, 7.356, 0.478], [7.752, 0.042, 9.541], [4.842, 2.81, 3.07], [4.076, 8.396, 2.541], [6.637, 9.53, 3.912], [7.273, 2.293, 5.021], [5.184, 0.276, 1.209]], "N": [[6.427, 0.07, 8.255], [8.688, 6.105, 5.167], [6.84, 0.837, 0.894], [8.052, 8.197, 0.133], [7.712, 1.079, 3.593], [2.48, 2.399, 4.806], [8.424, 5.39, 2.398], [1.414, 4.998, 5.178], [6.5, 3.165, 2.245], [4.097, 8.651, 7.67], [8.298, 8.505, 6.772], [7.397, 7.895, 4.057], [6.118, 6.613, 6.45], [3.717, 4.229, 3.487], [6.091, 5.498, 3.51], [6.322, 5.504, 0.593]], "O": [[5.452, 2.289, 4.676], [3.434, 6.661, 6.439], [9.151, 2.917, 4.679], [1.89, 4.707, 8.057], [5.123, 8.335, 0.984], [9.551, 3.548, 7.338], [7.942, 1.349, 6.463], [4.293, 4.214, 6.272], [1.061, 7.678, 6.413], [0.021, 4.069, 9.924], [0.801, 0.517, 3.77], [4.202, 3.623, 9.778], [7.188, 3.923, 5.81], [1.907, 2.106, 0.191], [0.827, 7.742, 3.697], [9.166, 1.283, 9.04], [9.142, 2.157, 1.774], [3.916, 5.781, 1.38], [4.094, 1.818, 1.796], [2.586, 9.163, 2.204], [0.463, 6.644, 0.952], [0.061, 9.215, 1.624], [0.493, 8.51, 9.027], [4.208, 1.443, 7.158], [0.777, 0.981, 6.468], [6.18, 9.667, 5.579], [1.11, 4.017, 2.649], [4.203, 0.808, 9.606], [3.892, 7.08, 3.619], [4.593, 6.099, 8.689], [5.162, 9.716, 2.988], [2.712, 9.595, 5.256], [9.471, 6.006, 7.985]], "Si": [[7.203, 9.816, 6.797], [4.753, 7.096, 7.388], [1.75, 0.929, 5.187], [2.082, 3.927, 3.982], [9.726, 8.034, 0.474], [7.461, 1.8, 2.031], [7.505, 7.393, 5.766], [6.888, 4.759, 2.02], [4.72, 5.174, 0.08], [1.131, 9.03, 2.825], [7.765, 6.325, 3.645], [4.742, 0.233, 8.074], [4.357, 5.685, 2.995], [3.494, 2.213, 0.307], [0.327, 4.684, 8.384]]}}, "structure_relaxed_by_dft": {"cubic_cell_side_angstrom": 9.94, "positions_angstrom": {"Al": [[2.679, 5.067, 6.551], [0.131, 5.092, 1.601], [5.797, 4.977, 5.584], [0.596, 6.655, 4.998], [4.076, 2.485, 5.801], [9.015, 4.328, 5.718], [9.444, 1.672, 3.51], [9.709, 7.736, 7.67], [2.68, 8.347, 6.505], [9.442, 1.756, 7.322], [0.196, 2.255, 0.287], [6.568, 7.341, 0.483], [7.742, 0.037, 9.54], [4.843, 2.828, 3.072], [4.088, 8.378, 2.537], [6.614, 9.527, 3.911], [7.266, 2.291, 5.014], [5.187, 0.279, 1.204]], "N": [[6.429, 0.07, 8.245], [8.671, 6.1, 5.174], [6.861, 0.802, 0.916], [8.079, 8.186, 0.076], [7.703, 1.073, 3.603], [2.471, 2.391, 4.805], [8.428, 5.395, 2.396], [1.41, 4.994, 5.177], [6.514, 3.157, 2.259], [4.102, 8.669, 7.671], [8.286, 8.51, 6.775], [7.383, 7.896, 4.059], [6.1, 6.624, 6.427], [3.718, 4.24, 3.499], [6.099, 5.495, 3.497], [6.344, 5.491, 0.586]], "O": [[5.441, 2.31, 4.677], [3.413, 6.674, 6.458], [9.176, 2.917, 4.673], [1.877, 4.721, 8.064], [5.16, 8.327, 0.991], [9.557, 3.561, 7.334], [7.942, 1.351, 6.463], [4.279, 4.218, 6.274], [1.036, 7.649, 6.422], [0.016, 4.064, 9.926], [0.804, 0.497, 3.771], [4.19, 3.641, 9.785], [7.194, 3.917, 5.791], [1.919, 2.105, 0.188], [0.822, 7.71, 3.668], [9.178, 1.29, 9.037], [9.15, 2.14, 1.783], [3.938, 5.793, 1.395], [4.104, 1.828, 1.789], [2.591, 9.133, 2.198], [0.476, 6.646, 0.933], [0.063, 9.201, 1.61], [0.532, 8.515, 9.007], [4.18, 1.452, 7.159], [0.764, 0.981, 6.465], [6.15, 9.683, 5.585], [1.117, 4.025, 2.637], [4.222, 0.82, 9.602], [3.907, 7.081, 3.632], [4.604, 6.125, 8.709], [5.142, 9.73, 2.98], [2.703, 9.586, 5.295], [9.442, 6.018, 8.033]], "Si": [[7.197, 9.819, 6.78], [4.744, 7.103, 7.384], [1.744, 0.917, 5.19], [2.082, 3.924, 3.977], [9.747, 8.035, 0.439], [7.461, 1.791, 2.035], [7.509, 7.394, 5.763], [6.894, 4.752, 2.023], [4.727, 5.187, 0.089], [1.131, 9.006, 2.807], [7.762, 6.324, 3.641], [4.749, 0.249, 8.065], [4.371, 5.691, 3.005], [3.504, 2.222, 0.305], [0.308, 4.694, 8.392]]}}, "run_times": ["a learned potential's quench at 7 K/ps in LAMMPS, 4 melts to a run, 4 runs (399 to 402 atoms): 4,007 to 4,403 s each on 4 vCPUs (AMD EPYC).", "a learned potential's quench of 6 small cells in LAMMPS (82 atoms): 211 s on 4 vCPUs (AMD EPYC).", "r²SCAN relaxation, 6 runs (79 to 82 atoms): 27 to 57 s each on 16 vCPUs (Intel Xeon).", "r²SCAN single point, 6 runs (79 to 82 atoms): 7 to 25 s each on 16 vCPUs (Intel Xeon).", "HSE06 single point, 6 runs (79 to 82 atoms): 21 to 45 s each on 16 vCPUs (Intel Xeon)."]}